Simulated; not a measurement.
{"material": "F-43m AlAs(110) on C2/c Nb₂O₅(100)", "family": "junctions of semiconductors and insulators", "design": {"substrate": "Nb2O5", "film": "AlAs", "fit": 1}, "method": "One abrupt interface between two stoichiometric slabs in vacuum, at 0 K, with the film strained to the substrate. Indices are on the axes of each space group's standard setting. Each crystal was relaxed beforehand in r²SCAN+rVV10 in VASP. The learned potential PET-MAD ranked its faces and endings, and with D3 chose the arrangement, and but for magnetic metals and some other magnets set the film's thinning and inner displacements and each slab's far face, which DFT holds as they are. r²SCAN+rVV10 in our DFT code (PAW, 480 eV, dipole correction) relaxed up to 6 Å on each side of the interface, and the same atoms of each slab alone, for up to three pairs of endings. The values are those of the pair with the highest work of separation less the cost of its two cuts, which is the potential's less what the bare slabs gain in DFT. Band edges are those of the unstrained bulk crystals in HSE06, plus any spin–orbit shift from r²SCAN in VASP, lined up by the atoms' potentials in each slab's middle, and followed to the interface along any field there.", "check_against_measurements": {"summary": "The valence offsets were compared with published measurements on 103 pairs, whatever face was measured, and the conduction offsets on 40, many of them derived from measured gaps. They were 0.91 and 0.93 eV off (root mean square). Half of the valence offsets were within 0.38 eV, but 19 missed by over 1 eV, and the worst by 3.9 eV. Sorted afterwards, those with a face that is said to be made neutral by a partly filled plane, or with a warning of a field, did no better than predicting no change, and those with a gap of over 6 eV were about 1.2 eV off. The work and the dipole are unchecked. About a fifth of the library was added after this comparison: most of its magnets, ordered alloys and semimetals, every crystal of over 24 atoms, and those with Pr, Nd or a noble gas.", "properties": {"valence offset": {"bar": "missed, with a mean error in a change of 0.92 eV, against a bar of 0.35 and 1.76 for predicting no change", "least_change_taken_as_resolved": "0.95 eV"}, "conduction offset": {"bar": "missed, with a mean error in a change of 0.70 eV, against a bar of 0.35 and 1.42 for predicting no change", "least_change_taken_as_resolved": "0.95 eV"}}}, "known_limit": "Our DFT code often warns that a k-mesh, which is shifted off Γ, lacks the crystal's symmetry. For 107 bulk crystals with that warning, the HSE06 gaps were within 0.1 eV of VASP's. Its effect on the slabs is untested.", "warnings": ["Nothing tests how far the two crystals would react in time, or whether this interface could be grown. Other faces, endings or oxygen contents can give very different values."], "caution": "Some of these results are doubtful; see the notes after them.", "substrate": {"formula": "Nb2O5", "space_group": "C2/c", "lattice_lengths_A": [12.77, 4.868, 5.545], "face": "(100)", "cells_in_the_ending": 1, "outer_planes_before_relaxing": "O₂, Nb₂ at 0.8 Å, O₂ at 1.2 Å, O₂ at 2.5 Å", "on_the_relaxed_bare_face": "each element's outermost atom lies at a depth of 0.0 Å for O and 0.9 Å for Nb", "hse06_gap_eV": 4.11, "r2scan_rvv10_gap_without_spin_orbit_coupling_eV": 3.09, "spin_orbit_coupling_included": true, "bare_ionisation_energy_eV": 8.77, "bare_electron_affinity_eV": 4.67}, "film": {"formula": "AlAs", "space_group": "F-43m", "lattice_lengths_A": [5.667, 5.667, 5.667], "face": "(110)", "cells_in_the_ending": 1, "outer_planes_before_relaxing": "AlAs, AlAs at 2.0 Å", "on_the_relaxed_bare_face": "each element's outermost atom lies at a depth of 0.0 Å for As and 0.7 Å for Al", "note": "The lattice lengths are the unstrained crystal's, and the bare levels the strained film's.", "hse06_gap_eV": 1.98, "r2scan_rvv10_gap_without_spin_orbit_coupling_eV": 1.76, "spin_orbit_coupling_included": true, "bare_ionisation_energy_eV": 5.64, "bare_electron_affinity_eV": 3.66}, "fit": "5 cells of AlAs(110) on 4 of Nb₂O₅(100), with [001] along [001], in 108.0 Å² and 258 atoms; the film is strained by −2.2% and −2.8% in the plane and +1.6% along its normal", "values": {"valence_offset_eV": 2.9, "conduction_offset_eV": 0.77, "work_of_separation_J_per_m2": 0.71, "shortest_distance_across_A": 1.79, "interface_dipole_eV": -0.24, "alignment": "staggered (type II), with the lower conduction edge in Nb₂O₅ and the higher valence edge in AlAs"}, "standard_errors": {}, "definitions": {"valence_offset_eV": "The film's valence edge less the substrate's.", "conduction_offset_eV": "The film's conduction edge less the substrate's.", "work_of_separation_J_per_m2": "The energy to part the interface into two relaxed slabs, with the film still strained.", "shortest_distance_across_A": "The shortest distance between an atom of the substrate and one of the film.", "interface_dipole_eV": "How far joining raises the film's levels against the substrate's, from where a common vacuum level puts them."}, "search": ["the learned potential PET-MAD, with D3's dispersion, relaxed 32 placings, and has a work of separation of 0.93 J/m² for this one", "Nb₂O₅ ends, before relaxing and in one cell of its face, in O₂, Nb₂ at 0.8 Å, O₂ at 1.2 Å, O₂ at 2.5 Å", "AlAs ends, before relaxing and in one cell of its face, in AlAs, AlAs at 2.0 Å"], "other_endings": [], "bonding": "shortest distance across 1.79 Å (Al–O, the film's atom first); contacts within 1.17 times their covalent radii and 0.7 Å of both atoms' shortest: Al–O 4.6 per nm² at 1.79–1.84 Å, As–O 0.9 per nm² at 1.93 Å, As–Nb 3.7 per nm² at 2.67–3.04 Å", "structure": {"cell_A": [[0.0, 5.545, 0.0], [-19.472, 0.0, 0.0], [0.0, 0.0, 50.4]], "symbols": "O O Nb Nb O O O O O O Nb Nb O O O O Nb Nb O O O O O O Nb Nb O O O O Nb Nb O O O O O O Nb Nb O O O O Nb Nb O O O O O O Nb Nb O O O O Nb Nb O O O O O O Nb Nb O O O O Nb Nb O O O O O O Nb Nb O O O O Nb Nb O O O O O O Nb Nb O O O O Nb Nb O O O O O O Nb Nb O O O O Nb Nb O O O O O O Nb Nb O O O O Nb Nb O O O O O O Nb Nb O O O O Nb Nb O O O O O O Nb Nb O O O O Nb Nb O O O O O O Nb Nb O O Al As Al As Al As Al As Al As Al As Al As Al As Al As Al As Al As Al As Al As Al As Al As Al As Al As Al As Al As Al As Al As Al As Al As Al As Al As Al As Al As Al As Al As Al As Al As Al As Al As Al As Al As Al As Al As Al As Al As Al As Al As Al As Al As Al As Al As", "substrate_atoms": 168, "positions_from_the_learned_potential_A": [[-14.46, 5.12, 7.3], [-9.88, 2.35, 7.3], [-13.53, 3.54, 8.1], [-10.82, 0.77, 8.1], [-12.27, 2.12, 8.09], [-12.07, 4.9, 8.08], [-10.25, 0.87, 9.89], [-14.09, 3.64, 9.89], [-11.89, 2.78, 11.23], [-12.45, 0.01, 11.23], [-10.92, 1.32, 11.63], [-13.42, 4.09, 11.63], [-10.09, 4.97, 12.44], [-14.25, 2.2, 12.44], [-11.82, 1.14, 13.53], [-12.52, 3.91, 13.53], [-11.0, 4.81, 14.34], [-13.35, 2.03, 14.34], [-10.01, 3.34, 14.73], [-14.33, 0.57, 14.73], [-12.66, 2.5, 16.07], [-11.68, 5.27, 16.07], [-14.33, 4.43, 17.41], [-10.01, 1.66, 17.41], [-13.35, 2.97, 17.79], [-11.0, 0.19, 17.79], [-12.52, 1.09, 18.6], [-11.82, 3.86, 18.6], [-14.26, 2.79, 19.7], [-10.08, 0.05, 19.77], [-13.41, 0.89, 20.4], [-10.93, 3.69, 20.55], [-12.47, 5.0, 20.93], [-11.91, 2.23, 20.94], [-10.35, 4.1, 22.4], [-14.33, 1.39, 22.08], [-12.07, 0.44, 23.74], [-12.58, 3.09, 23.72], [-11.29, 4.36, 24.03], [-13.77, 1.52, 23.8], [-10.27, 2.36, 25.09], [-14.47, 5.54, 24.64], [-9.59, 5.12, 7.3], [-5.01, 2.35, 7.3], [-8.66, 3.54, 8.1], [-5.95, 0.77, 8.1], [-7.41, 2.12, 8.09], [-7.2, 4.9, 8.08], [-5.38, 0.87, 9.89], [-9.22, 3.64, 9.89], [-7.02, 2.78, 11.23], [-7.58, 0.01, 11.23], [-6.05, 1.32, 11.63], [-8.55, 4.09, 11.63], [-5.22, 4.97, 12.44], [-9.38, 2.2, 12.44], [-6.95, 1.14, 13.53], [-7.65, 3.91, 13.53], [-6.13, 4.81, 14.34], [-8.48, 2.03, 14.34], [-5.14, 3.34, 14.73], [-9.46, 0.57, 14.73], [-7.79, 2.5, 16.07], [-6.82, 5.27, 16.07], [-9.46, 4.43, 17.41], [-5.14, 1.66, 17.41], [-8.48, 2.97, 17.79], [-6.13, 0.19, 17.79], [-7.65, 1.09, 18.6], [-6.95, 3.86, 18.6], [-9.41, 2.8, 19.77], [-5.23, 5.54, 19.74], [-8.52, 0.93, 20.52], [-6.04, 3.68, 20.56], [-7.57, 5.01, 20.94], [-7.06, 2.23, 20.89], [-5.55, 3.91, 22.45], [-9.07, 1.36, 22.5], [-7.31, 5.47, 24.19], [-7.49, 2.5, 25.0], [-5.75, 4.47, 24.27], [-8.78, 1.28, 24.3], [-4.5, 2.71, 25.04], [-9.74, 5.22, 25.19], [-4.73, 5.12, 7.3], [-0.14, 2.35, 7.3], [-3.79, 3.54, 8.1], [-1.09, 0.77, 8.1], [-2.54, 2.12, 8.09], [-2.33, 4.9, 8.08], [-0.51, 0.87, 9.89], [-4.36, 3.64, 9.89], [-2.15, 2.78, 11.23], [-2.72, 0.01, 11.23], [-1.18, 1.32, 11.63], [-3.68, 4.09, 11.63], [-0.35, 4.97, 12.44], [-4.52, 2.2, 12.44], [-2.08, 1.14, 13.53], [-2.79, 3.91, 13.53], [-1.26, 4.81, 14.34], [-3.61, 2.03, 14.34], [-0.28, 3.34, 14.73], [-4.59, 0.57, 14.73], [-2.92, 2.5, 16.07], [-1.95, 5.27, 16.07], [-4.59, 4.43, 17.41], [-0.28, 1.66, 17.41], [-3.61, 2.97, 17.79], [-1.26, 0.19, 17.79], [-2.79, 1.09, 18.6], [-2.08, 3.86, 18.6], [-4.54, 2.82, 19.71], [-0.37, 0.01, 19.69], [-3.66, 0.88, 20.39], [-1.17, 3.67, 20.51], [-2.73, 4.98, 20.94], [-2.16, 2.22, 20.93], [-0.4, 4.19, 22.22], [-4.45, 1.48, 22.07], [-2.03, 0.63, 23.69], [-2.52, 3.38, 23.58], [-1.01, 4.59, 23.97], [-3.5, 1.79, 23.61], [-0.03, 2.79, 24.87], [-4.48, 0.15, 24.34], [-19.33, 5.12, 7.3], [-14.74, 2.35, 7.3], [-18.4, 3.54, 8.1], [-15.69, 0.77, 8.1], [-17.14, 2.12, 8.09], [-16.94, 4.9, 8.08], [-15.12, 0.87, 9.89], [-18.96, 3.64, 9.89], [-16.76, 2.78, 11.23], [-17.32, 0.01, 11.23], [-15.79, 1.32, 11.63], [-18.29, 4.09, 11.63], [-14.96, 4.97, 12.44], [-19.12, 2.2, 12.44], [-16.69, 1.14, 13.53], [-17.39, 3.91, 13.53], [-15.86, 4.81, 14.34], [-18.21, 2.03, 14.34], [-14.88, 3.34, 14.73], [-19.2, 0.57, 14.73], [-17.52, 2.5, 16.07], [-16.55, 5.27, 16.07], [-19.2, 4.43, 17.41], [-14.88, 1.66, 17.41], [-18.21, 2.97, 17.79], [-15.86, 0.19, 17.79], [-17.39, 1.09, 18.6], [-16.69, 3.86, 18.6], [-19.14, 2.8, 19.68], [-14.96, 0.01, 19.69], [-18.27, 0.88, 20.39], [-15.8, 3.66, 20.5], [-17.33, 4.99, 20.89], [-16.8, 2.22, 20.9], [-15.12, 4.12, 22.24], [-19.17, 1.46, 22.06], [-16.81, 0.59, 23.53], [-17.33, 3.25, 23.59], [-15.96, 4.52, 23.91], [-18.4, 1.67, 23.68], [-14.95, 2.67, 24.84], [-19.06, 0.11, 24.62], [-15.14, 3.45, 42.39], [-17.09, 4.63, 43.1], [-17.08, 0.22, 40.92], [-15.14, 1.66, 40.79], [-15.14, 3.03, 38.76], [-17.08, 4.46, 38.81], [-17.08, 0.23, 36.76], [-15.14, 1.66, 36.76], [-15.14, 3.01, 34.72], [-17.08, 4.43, 34.72], [-17.08, 0.23, 32.69], [-15.14, 1.66, 32.69], [-15.15, 2.93, 30.58], [-17.07, 4.43, 30.6], [-17.04, 0.21, 28.49], [-15.02, 1.55, 28.52], [-14.93, 3.09, 26.6], [-16.98, 4.38, 26.53], [-19.04, 3.45, 42.39], [-1.51, 4.63, 43.1], [-1.51, 0.22, 40.92], [-19.03, 1.66, 40.79], [-19.03, 3.03, 38.76], [-1.51, 4.46, 38.81], [-1.51, 0.23, 36.76], [-19.03, 1.66, 36.76], [-19.03, 3.01, 34.72], [-1.51, 4.43, 34.72], [-1.51, 0.23, 32.69], [-19.03, 1.66, 32.69], [-19.02, 2.98, 30.59], [-1.48, 4.46, 30.63], [-1.56, 0.27, 28.57], [-19.03, 1.63, 28.52], [-19.15, 3.21, 26.61], [-1.74, 4.47, 26.6], [-3.46, 3.45, 42.39], [-5.41, 4.63, 43.1], [-5.4, 0.22, 40.92], [-3.46, 1.66, 40.79], [-3.45, 3.03, 38.76], [-5.4, 4.46, 38.81], [-5.4, 0.23, 36.76], [-3.45, 1.66, 36.76], [-3.45, 3.01, 34.72], [-5.4, 4.43, 34.72], [-5.4, 0.23, 32.69], [-3.45, 1.66, 32.69], [-3.41, 3.03, 30.66], [-5.38, 4.44, 30.72], [-5.47, 0.39, 28.84], [-3.51, 1.71, 28.63], [-3.77, 3.17, 26.68], [-5.6, 4.63, 26.91], [-7.35, 3.45, 42.39], [-9.3, 4.63, 43.1], [-9.3, 0.22, 40.92], [-7.35, 1.66, 40.79], [-7.35, 3.03, 38.76], [-9.3, 4.46, 38.81], [-9.3, 0.23, 36.76], [-7.35, 1.66, 36.76], [-7.35, 3.01, 34.72], [-9.3, 4.43, 34.72], [-9.3, 0.23, 32.69], [-7.35, 1.66, 32.69], [-7.33, 3.06, 30.73], [-9.31, 4.39, 30.72], [-9.28, 0.33, 28.84], [-7.42, 1.77, 28.71], [-7.33, 3.09, 26.68], [-9.28, 4.45, 26.9], [-11.25, 3.45, 42.39], [-13.19, 4.63, 43.1], [-13.19, 0.22, 40.92], [-11.24, 1.66, 40.79], [-11.24, 3.03, 38.76], [-13.19, 4.46, 38.81], [-13.19, 0.23, 36.76], [-11.24, 1.66, 36.76], [-11.24, 3.01, 34.72], [-13.19, 4.43, 34.72], [-13.19, 0.23, 32.69], [-11.24, 1.66, 32.69], [-11.3, 3.02, 30.7], [-13.23, 4.41, 30.68], [-13.1, 0.05, 28.55], [-11.25, 1.57, 28.76], [-10.99, 2.76, 26.72], [-12.79, 4.28, 26.55]], "relaxed_positions_A": [[-14.46, 5.12, 7.3], [-9.88, 2.35, 7.3], [-13.53, 3.54, 8.1], [-10.82, 0.77, 8.1], [-12.27, 2.12, 8.09], [-12.07, 4.9, 8.08], [-10.25, 0.87, 9.89], [-14.09, 3.64, 9.89], [-11.89, 2.78, 11.23], [-12.45, 0.01, 11.23], [-10.92, 1.32, 11.63], [-13.42, 4.09, 11.63], [-10.09, 4.97, 12.44], [-14.25, 2.2, 12.44], [-11.82, 1.14, 13.53], [-12.52, 3.91, 13.53], [-11.0, 4.81, 14.34], [-13.35, 2.03, 14.34], [-10.01, 3.34, 14.73], [-14.33, 0.57, 14.73], [-12.66, 2.5, 16.07], [-11.68, 5.27, 16.07], [-14.33, 4.43, 17.41], [-10.01, 1.66, 17.41], [-13.35, 2.97, 17.79], [-11.0, 0.19, 17.79], [-12.52, 1.09, 18.6], [-11.82, 3.86, 18.6], [-14.26, 2.8, 19.68], [-10.08, 0.05, 19.76], [-13.41, 0.93, 20.44], [-10.91, 3.71, 20.56], [-12.45, 5.02, 20.92], [-11.93, 2.25, 20.93], [-10.32, 4.09, 22.4], [-14.29, 1.35, 22.13], [-12.04, 0.42, 23.82], [-12.58, 3.12, 23.68], [-11.22, 4.28, 24.05], [-13.68, 1.5, 23.85], [-10.34, 2.47, 25.1], [-14.49, 5.51, 24.67], [-9.59, 5.12, 7.3], [-5.01, 2.35, 7.3], [-8.66, 3.54, 8.1], [-5.95, 0.77, 8.1], [-7.41, 2.12, 8.09], [-7.2, 4.9, 8.08], [-5.38, 0.87, 9.89], [-9.22, 3.64, 9.89], [-7.02, 2.78, 11.23], [-7.58, 0.01, 11.23], [-6.05, 1.32, 11.63], [-8.55, 4.09, 11.63], [-5.22, 4.97, 12.44], [-9.38, 2.2, 12.44], [-6.95, 1.14, 13.53], [-7.65, 3.91, 13.53], [-6.13, 4.81, 14.34], [-8.48, 2.03, 14.34], [-5.14, 3.34, 14.73], [-9.46, 0.57, 14.73], [-7.79, 2.5, 16.07], [-6.82, 5.27, 16.07], [-9.46, 4.43, 17.41], [-5.14, 1.66, 17.41], [-8.48, 2.97, 17.79], [-6.13, 0.19, 17.79], [-7.65, 1.09, 18.6], [-6.95, 3.86, 18.6], [-9.41, 2.81, 19.72], [-5.23, 5.54, 19.72], [-8.56, 0.97, 20.57], [-6.05, 3.73, 20.59], [-7.56, 5.03, 20.93], [-7.08, 2.26, 20.89], [-5.52, 3.96, 22.44], [-9.07, 1.31, 22.5], [-7.34, 5.47, 24.17], [-7.52, 2.48, 25.05], [-5.74, 4.52, 24.28], [-8.8, 1.27, 24.33], [-4.51, 2.77, 25.06], [-9.75, 5.29, 25.28], [-4.73, 5.12, 7.3], [-0.14, 2.35, 7.3], [-3.79, 3.54, 8.1], [-1.09, 0.77, 8.1], [-2.54, 2.12, 8.09], [-2.33, 4.9, 8.08], [-0.51, 0.87, 9.89], [-4.36, 3.64, 9.89], [-2.15, 2.78, 11.23], [-2.72, 0.01, 11.23], [-1.18, 1.32, 11.63], [-3.68, 4.09, 11.63], [-0.35, 4.97, 12.44], [-4.52, 2.2, 12.44], [-2.08, 1.14, 13.53], [-2.79, 3.91, 13.53], [-1.26, 4.81, 14.34], [-3.61, 2.03, 14.34], [-0.28, 3.34, 14.73], [-4.59, 0.57, 14.73], [-2.92, 2.5, 16.07], [-1.95, 5.27, 16.07], [-4.59, 4.43, 17.41], [-0.28, 1.66, 17.41], [-3.61, 2.97, 17.79], [-1.26, 0.19, 17.79], [-2.79, 1.09, 18.6], [-2.08, 3.86, 18.6], [-4.53, 2.82, 19.69], [-0.36, 0.02, 19.67], [-3.68, 0.92, 20.41], [-1.16, 3.71, 20.54], [-2.7, 5.03, 20.93], [-2.18, 2.27, 20.95], [-0.39, 4.17, 22.23], [-4.48, 1.49, 22.07], [-2.04, 0.69, 23.69], [-2.53, 3.44, 23.6], [-1.04, 4.65, 24.0], [-3.52, 1.86, 23.61], [-0.04, 2.8, 24.9], [-4.5, 0.24, 24.37], [-19.33, 5.12, 7.3], [-14.74, 2.35, 7.3], [-18.4, 3.54, 8.1], [-15.69, 0.77, 8.1], [-17.14, 2.12, 8.09], [-16.94, 4.9, 8.08], [-15.12, 0.87, 9.89], [-18.96, 3.64, 9.89], [-16.76, 2.78, 11.23], [-17.32, 0.01, 11.23], [-15.79, 1.32, 11.63], [-18.29, 4.09, 11.63], [-14.96, 4.97, 12.44], [-19.12, 2.2, 12.44], [-16.69, 1.14, 13.53], [-17.39, 3.91, 13.53], [-15.86, 4.81, 14.34], [-18.21, 2.03, 14.34], [-14.88, 3.34, 14.73], [-19.2, 0.57, 14.73], [-17.52, 2.5, 16.07], [-16.55, 5.27, 16.07], [-19.2, 4.43, 17.41], [-14.88, 1.66, 17.41], [-18.21, 2.97, 17.79], [-15.86, 0.19, 17.79], [-17.39, 1.09, 18.6], [-16.69, 3.86, 18.6], [-19.14, 2.81, 19.67], [-14.96, 0.01, 19.68], [-18.28, 0.92, 20.42], [-15.78, 3.69, 20.51], [-17.32, 5.02, 20.89], [-16.81, 2.25, 20.9], [-15.11, 4.1, 22.25], [-19.17, 1.45, 22.07], [-16.86, 0.52, 23.54], [-17.26, 3.17, 23.65], [-15.93, 4.53, 23.94], [-18.41, 1.69, 23.73], [-14.89, 2.62, 24.9], [-19.08, 0.13, 24.68], [-15.14, 3.48, 42.46], [-17.09, 4.66, 43.17], [-17.08, 0.25, 40.99], [-15.14, 1.68, 40.85], [-15.14, 3.05, 38.83], [-17.08, 4.49, 38.88], [-17.08, 0.26, 36.83], [-15.14, 1.68, 36.83], [-15.14, 3.03, 34.79], [-17.08, 4.46, 34.79], [-17.08, 0.26, 32.76], [-15.14, 1.68, 32.76], [-15.15, 2.96, 30.65], [-17.07, 4.45, 30.66], [-17.04, 0.22, 28.55], [-15.03, 1.57, 28.58], [-14.94, 3.07, 26.64], [-16.99, 4.38, 26.55], [-19.03, 3.48, 42.46], [-1.51, 4.66, 43.17], [-1.51, 0.25, 40.99], [-19.03, 1.68, 40.85], [-19.03, 3.05, 38.83], [-1.51, 4.49, 38.88], [-1.51, 0.26, 36.83], [-19.03, 1.68, 36.83], [-19.03, 3.03, 34.79], [-1.51, 4.46, 34.79], [-1.51, 0.26, 32.76], [-19.03, 1.68, 32.76], [-19.02, 3.0, 30.65], [-1.48, 4.48, 30.69], [-1.55, 0.3, 28.63], [-19.02, 1.66, 28.55], [-19.17, 3.22, 26.63], [-1.76, 4.5, 26.64], [-3.46, 3.48, 42.46], [-5.4, 4.66, 43.17], [-5.4, 0.25, 40.99], [-3.45, 1.68, 40.85], [-3.45, 3.05, 38.83], [-5.4, 4.49, 38.88], [-5.4, 0.26, 36.83], [-3.45, 1.68, 36.83], [-3.45, 3.03, 34.79], [-5.4, 4.46, 34.79], [-5.4, 0.26, 32.76], [-3.45, 1.68, 32.76], [-3.41, 3.05, 30.71], [-5.38, 4.46, 30.78], [-5.46, 0.41, 28.9], [-3.5, 1.74, 28.65], [-3.8, 3.2, 26.69], [-5.63, 4.66, 26.94], [-7.35, 3.48, 42.46], [-9.3, 4.66, 43.17], [-9.29, 0.25, 40.99], [-7.35, 1.68, 40.85], [-7.35, 3.05, 38.83], [-9.29, 4.49, 38.88], [-9.29, 0.26, 36.83], [-7.35, 1.68, 36.83], [-7.35, 3.03, 34.79], [-9.29, 4.46, 34.79], [-9.29, 0.26, 32.76], [-7.35, 1.68, 32.76], [-7.33, 3.09, 30.8], [-9.32, 4.41, 30.79], [-9.28, 0.36, 28.92], [-7.41, 1.8, 28.76], [-7.35, 3.1, 26.71], [-9.3, 4.48, 26.97], [-11.24, 3.48, 42.46], [-13.19, 4.66, 43.17], [-13.19, 0.25, 40.99], [-11.24, 1.68, 40.85], [-11.24, 3.05, 38.83], [-13.19, 4.49, 38.88], [-13.19, 0.26, 36.83], [-11.24, 1.68, 36.83], [-11.24, 3.03, 34.79], [-13.19, 4.46, 34.79], [-13.19, 0.26, 32.76], [-11.24, 1.68, 32.76], [-11.3, 3.04, 30.75], [-13.23, 4.43, 30.75], [-13.11, 0.07, 28.64], [-11.26, 1.61, 28.8], [-11.03, 2.82, 26.76], [-12.86, 4.33, 26.61]], "largest_force_eV_per_A": 0.053}, "notes_on_the_results": {"warnings": ["The slab of Nb₂O₅ carries a field, by which its levels are put 0.12 eV lower at the interface than in its middle. The values are less sure for that.", "Alone, the slab of Nb₂O₅ has states deep in its gap, as a face that isn't fully reconstructed does. Its bare levels, the dipole and the work may therefore be far from a real surface's, and so may the line-up where the crystals hardly bond.", "The joined cell has next to no gap in r²SCAN, so the offsets depend on how the states there are filled.", "The joined cell has rearranged, moving an atom of O in Nb₂O₅ by 1.7 Å, and another search could end elsewhere.", "The crystals have begun to react or mix, and the values include that. These atoms have lost at least half of their shortest bonds to their own crystal, and are bonded to the other: 1 O of Nb₂O₅ (from Nb to Al).", "Alone, the slab of Nb₂O₅ has rearranged, moving an atom of O by 1.3 Å. Its bare levels are that slab's, and the work is measured against it."]}, "run_times": ["structure search with the learned potential PET-MAD and D3 (258 atoms): 613 s on 16 vCPUs (Intel Xeon).", "r²SCAN+rVV10 potentials and edges of a bulk crystal in our DFT code, 2 runs (2 to 14 atoms): 4 to 8 s each on 16 vCPUs (AMD EPYC, Intel Xeon).", "HSE06 band edges of a bulk crystal in our DFT code, 2 runs (2 to 14 atoms): 6 to 19 s each on 16 vCPUs (AMD EPYC, Intel Xeon).", "r²SCAN+rVV10 relaxation of a slab in our DFT code, 3 runs (90 to 258 atoms): 153 to 2,554 s each on 16 vCPUs (AMD EPYC).", "r²SCAN+rVV10 single point of a slab in our DFT code, 3 runs (90 to 258 atoms): 75 to 563 s each on 16 vCPUs (AMD EPYC, Intel Xeon)."]}